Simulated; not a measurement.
{"material": "I-42m Cu₂ZnSiTe₄(110) on Pm-3m Ca₃SnO(110)", "family": "junctions of semiconductors and insulators", "design": {"substrate": "Ca3SnO", "film": "Cu2ZnSiTe4", "fit": 1}, "method": "One abrupt interface between two stoichiometric slabs in vacuum, at 0 K, with the film strained to the substrate. Indices are on the axes of each space group's standard setting. Each crystal was relaxed beforehand in r²SCAN+rVV10 in VASP. The learned potential PET-MAD ranked its faces and endings, and with D3 chose the arrangement, and but for magnetic metals and some other magnets set the film's thinning and inner displacements and each slab's far face, which DFT holds as they are. r²SCAN+rVV10 in our DFT code (PAW, 480 eV, dipole correction) relaxed up to 6 Å on each side of the interface, and the same atoms of each slab alone, for up to three pairs of endings. The values are those of the pair with the highest work of separation less the cost of its two cuts, which is the potential's less what the bare slabs gain in DFT. Band edges are those of the unstrained bulk crystals in HSE06, plus any spin–orbit shift from r²SCAN in VASP, lined up by the atoms' potentials in each slab's middle, and followed to the interface along any field there.", "check_against_measurements": {"summary": "The valence offsets were compared with published measurements on 103 pairs, whatever face was measured, and the conduction offsets on 40, many of them derived from measured gaps. They were 0.91 and 0.93 eV off (root mean square). Half of the valence offsets were within 0.38 eV, but 19 missed by over 1 eV, and the worst by 3.9 eV. Sorted afterwards, those with a face that is said to be made neutral by a partly filled plane, or with a warning of a field, did no better than predicting no change, and those with a gap of over 6 eV were about 1.2 eV off. The work and the dipole are unchecked. About a fifth of the library was added after this comparison: most of its magnets, ordered alloys and semimetals, every crystal of over 24 atoms, and those with Pr, Nd or a noble gas.", "properties": {"valence offset": {"bar": "missed, with a mean error in a change of 0.92 eV, against a bar of 0.35 and 1.76 for predicting no change", "least_change_taken_as_resolved": "0.95 eV"}, "conduction offset": {"bar": "missed, with a mean error in a change of 0.70 eV, against a bar of 0.35 and 1.42 for predicting no change", "least_change_taken_as_resolved": "0.95 eV"}}}, "known_limit": "Our DFT code often warns that a k-mesh, which is shifted off Γ, lacks the crystal's symmetry. For 107 bulk crystals with that warning, the HSE06 gaps were within 0.1 eV of VASP's. Its effect on the slabs is untested.", "warnings": ["Nothing tests how far the two crystals would react in time, or whether this interface could be grown. Other faces, endings or oxygen contents can give very different values."], "caution": "Some of these results are doubtful; see the notes after them.", "substrate": {"formula": "Ca3SnO", "space_group": "Pm-3m", "lattice_lengths_A": [4.809, 4.809, 4.809], "face": "(110)", "cells_in_the_ending": 1, "outer_planes_before_relaxing": "Ca, CaSnO at 1.7 Å (the cut goes through a plane of Ca₂, and leaves it partly filled, with Ca)", "on_the_relaxed_bare_face": "each element's outermost atom lies at a depth of 0.0 Å for Ca, 1.4 Å for O and 1.4 Å for Sn", "hse06_gap_eV": 0.24, "r2scan_rvv10_gap_without_spin_orbit_coupling_eV": 0.12, "spin_orbit_coupling_included": true, "bare_ionisation_energy_eV": 1.85, "bare_electron_affinity_eV": 1.61}, "film": {"formula": "Cu2ZnSiTe4", "space_group": "I-42m", "lattice_lengths_A": [5.952, 5.952, 11.845], "face": "(110)", "cells_in_the_ending": 1, "outer_planes_before_relaxing": "CuTe, ZnSiTe₂ at 2.1 Å (the cut goes through a plane of Cu₂Te₂, and leaves it partly filled, with CuTe)", "on_the_relaxed_bare_face": "each element's outermost atom lies at a depth of 0.0 Å for Te, 2.0 Å for Cu, 2.1 Å for Si and 2.6 Å for Zn", "note": "The lattice lengths are the unstrained crystal's, and the bare levels the strained film's.", "hse06_gap_eV": 0.88, "r2scan_rvv10_gap_without_spin_orbit_coupling_eV": 0.5, "spin_orbit_coupling_included": true, "bare_ionisation_energy_eV": 5.38, "bare_electron_affinity_eV": 4.5}, "fit": "2 cells of Cu₂ZnSiTe₄(110) on 3 of Ca₃SnO(110), with [1-10] along [1-11], in 98.1 Å² and 201 atoms; the film is strained by −0.6% and −1.1% in the plane and +0.7% along its normal", "values": {"valence_offset_eV": -0.74, "conduction_offset_eV": -0.1, "work_of_separation_J_per_m2": 1.26, "shortest_distance_across_A": 2.5, "interface_dipole_eV": 2.8, "alignment": "between types I and II, as the two conduction edges are nearly level"}, "standard_errors": {"valence_offset_eV": 0.2, "conduction_offset_eV": 0.2, "interface_dipole_eV": 0.2}, "definitions": {"valence_offset_eV": "The film's valence edge less the substrate's.", "conduction_offset_eV": "The film's conduction edge less the substrate's.", "work_of_separation_J_per_m2": "The energy to part the interface into two relaxed slabs, with the film still strained.", "shortest_distance_across_A": "The shortest distance between an atom of the substrate and one of the film.", "interface_dipole_eV": "How far joining raises the film's levels against the substrate's, from where a common vacuum level puts them.", "standard_errors": "Rough allowances for tied endings, a field in a slab, charge in r²SCAN's bands or a semimetal's gap on the k-mesh. They aren't statistical, and leave out the method's own error."}, "search": ["the learned potential PET-MAD, with D3's dispersion, relaxed 32 placings, and has a work of separation of 1.28 J/m² for this one", "Ca₃SnO ends, before relaxing and in one cell of its face, in Ca, CaSnO at 1.7 Å (the cut goes through a plane of Ca₂, and leaves it partly filled, with Ca)", "Cu₂ZnSiTe₄ ends, before relaxing and in one cell of its face, in CuTe, ZnSiTe₂ at 2.1 Å (the cut goes through a plane of Cu₂Te₂, and leaves it partly filled, with CuTe)"], "other_endings": [], "bonding": "shortest distance across 2.50 Å (Cu–Sn, the film's atom first); contacts within 1.17 times their covalent radii and 0.7 Å of both atoms' shortest: Cu–Sn 2.0 per nm² at 2.50–2.62 Å, Te–Ca 10.2 per nm² at 3.00–3.41 Å, Cu–Ca 3.1 per nm² at 3.08–3.30 Å, Zn–Ca 1.0 per nm² at 3.27 Å", "structure": {"cell_A": [[4.809, 6.801, 0.0], [-9.618, 6.801, 0.0], [0.0, 0.0, 64.0]], "symbols": "Ca Ca Sn O Ca Ca Ca Sn O Ca Ca Ca Sn O Ca Ca Ca Sn O Ca Ca Ca Sn O Ca Ca Ca Sn O Ca Ca Ca Sn O Ca Ca Ca Sn O Ca Ca Ca Sn O Ca Ca Ca Sn O Ca Ca Ca Sn O Ca Ca Ca Sn O Ca Ca Ca Sn O Ca Ca Ca Sn O Ca Ca Ca Sn O Ca Ca Ca Sn O Ca Ca Ca Sn O Ca Ca Ca Sn O Ca Ca Ca Sn O Ca Ca Ca Sn O Ca Ca Ca Sn O Ca Cu Te Zn Si Te Te Te Cu Cu Te Zn Si Te Te Te Cu Cu Te Zn Si Te Te Te Cu Cu Te Zn Si Te Te Te Cu Cu Te Zn Si Te Te Te Cu Cu Te Zn Si Te Te Te Cu Cu Te Zn Si Te Te Te Cu Cu Te Zn Si Te Te Te Cu Cu Te Zn Si Te Te Te Cu Cu Te Zn Si Te Te Te Cu Cu Te Zn Si Te Te Te Cu Cu Te Zn Si Te Te Te Cu", "substrate_atoms": 105, "positions_from_the_learned_potential_A": [[-7.22, 5.44, 7.16], [-4.81, 10.11, 8.47], [-4.81, 6.73, 8.57], [-2.41, 10.4, 8.52], [-2.41, 8.42, 10.0], [-2.41, 11.82, 10.35], [-4.81, 6.83, 11.91], [-4.81, 10.16, 11.93], [-2.41, 6.8, 11.94], [-2.4, 11.9, 13.6], [-2.4, 8.5, 13.6], [-4.81, 10.2, 15.3], [-4.81, 6.8, 15.3], [-2.4, 10.2, 15.3], [-2.4, 8.5, 17.0], [-2.4, 11.9, 17.0], [-4.81, 6.8, 18.7], [-4.81, 10.2, 18.7], [-2.4, 6.8, 18.7], [-7.21, 5.1, 20.4], [-2.4, 8.5, 20.4], [-4.81, 10.2, 22.1], [-4.81, 6.8, 22.1], [-2.4, 10.2, 22.1], [-2.4, 8.5, 23.8], [-2.4, 11.9, 23.8], [-4.83, 6.83, 25.47], [-4.81, 10.2, 25.42], [-2.41, 6.78, 25.41], [-2.38, 11.85, 27.18], [-2.39, 8.42, 27.24], [-4.54, 10.07, 29.22], [-4.76, 6.73, 28.8], [-2.36, 10.15, 28.55], [-7.17, 6.37, 30.7], [2.4, 5.44, 7.16], [-0.0, 3.31, 8.47], [-4.81, 13.53, 8.57], [2.4, 3.6, 8.52], [-7.21, 8.42, 10.0], [2.4, 5.02, 10.35], [-0.0, 0.03, 11.91], [-0.0, 3.36, 11.93], [-7.22, 6.8, 11.94], [2.4, 5.1, 13.6], [-7.21, 8.5, 13.6], [0.0, 3.4, 15.3], [0.0, 0.0, 15.3], [2.4, 3.4, 15.3], [-7.21, 8.5, 17.0], [2.4, 5.1, 17.0], [0.0, 0.0, 18.7], [-0.0, 3.4, 18.7], [-7.21, 6.8, 18.7], [2.4, 5.1, 20.4], [-7.21, 8.5, 20.4], [-0.0, 3.4, 22.1], [0.0, 0.0, 22.1], [2.4, 3.4, 22.1], [-7.21, 8.5, 23.8], [2.4, 5.1, 23.8], [0.01, 0.08, 25.55], [-0.0, 3.4, 25.44], [-7.21, 6.81, 25.45], [2.51, 5.04, 27.14], [-7.08, 8.52, 27.41], [-0.03, 3.29, 28.82], [4.77, 6.76, 28.84], [2.42, 3.56, 28.84], [2.34, 5.2, 30.48], [-2.41, 5.44, 7.16], [-0.0, 10.11, 8.47], [-0.0, 6.73, 8.57], [-2.41, 3.6, 8.52], [2.4, 8.42, 10.0], [-2.41, 5.02, 10.35], [-0.0, 6.83, 11.91], [-0.0, 10.16, 11.93], [2.4, 6.8, 11.94], [-2.4, 5.1, 13.6], [-2.4, 1.7, 13.6], [0.0, 10.2, 15.3], [0.0, 6.8, 15.3], [-2.4, 3.4, 15.3], [-2.4, 1.7, 17.0], [-2.4, 5.1, 17.0], [0.0, 6.8, 18.7], [-4.81, 3.4, 18.7], [2.4, 6.8, 18.7], [-2.4, 5.1, 20.4], [-2.4, 1.7, 20.4], [-4.81, 3.4, 22.1], [0.0, 6.8, 22.1], [-2.4, 3.4, 22.1], [-2.4, 1.7, 23.8], [-2.4, 5.1, 23.8], [0.01, 6.77, 25.51], [0.0, 10.17, 25.4], [2.4, 6.8, 25.45], [-2.53, 5.03, 27.14], [2.29, 8.51, 27.43], [-0.2, 10.11, 29.26], [-0.02, 6.71, 28.72], [-2.47, 3.56, 28.84], [-2.37, 5.22, 30.48], [2.61, 5.11, 56.06], [2.32, 7.36, 56.84], [-3.9, 11.58, 54.0], [1.16, 7.71, 54.7], [-6.12, 10.29, 54.49], [-8.53, 7.16, 54.9], [2.37, 6.97, 52.55], [0.05, 0.82, 52.61], [2.35, 4.45, 52.43], [-2.39, 10.25, 52.36], [1.15, 7.78, 50.35], [-3.66, 11.17, 50.36], [-8.55, 6.9, 50.35], [-6.07, 10.41, 50.35], [-2.43, 10.3, 48.3], [2.36, 4.36, 48.24], [-0.04, 0.96, 48.24], [2.38, 6.9, 48.17], [-3.66, 11.18, 46.11], [1.15, 7.77, 46.12], [-6.15, 10.3, 46.12], [-8.48, 7.01, 46.12], [2.38, 6.9, 44.07], [-0.05, 0.96, 44.0], [2.36, 4.37, 44.0], [-2.43, 10.3, 43.93], [1.15, 7.78, 41.88], [-3.66, 11.17, 41.88], [-8.55, 6.9, 41.88], [-6.07, 10.41, 41.88], [-2.43, 10.3, 39.83], [2.36, 4.36, 39.76], [-0.04, 0.96, 39.76], [2.38, 6.9, 39.7], [-3.66, 11.18, 37.64], [1.15, 7.77, 37.65], [-6.15, 10.3, 37.65], [-8.48, 7.01, 37.64], [2.24, 6.96, 35.5], [-0.18, 0.96, 35.6], [2.39, 4.4, 35.48], [-2.35, 10.27, 35.6], [-6.47, 8.13, 34.11], [-3.61, 11.11, 33.62], [-8.69, 6.88, 33.42], [-6.09, 10.53, 33.26], [-2.5, 10.18, 31.63], [0.08, 7.17, 31.18], [-4.61, 5.11, 56.06], [-4.89, 7.36, 56.84], [-1.5, 4.78, 54.0], [-6.05, 7.71, 54.7], [-3.71, 3.49, 54.49], [-1.31, 7.16, 54.9], [-4.84, 6.97, 52.55], [-2.36, 7.62, 52.61], [-4.87, 4.45, 52.43], [0.01, 3.45, 52.36], [-6.07, 7.78, 50.35], [-1.25, 4.37, 50.36], [-1.34, 6.9, 50.35], [-3.67, 3.61, 50.35], [-0.03, 3.5, 48.3], [-4.86, 4.36, 48.24], [-2.45, 7.77, 48.24], [-4.83, 6.9, 48.17], [-1.26, 4.38, 46.11], [-6.06, 7.77, 46.12], [-3.74, 3.5, 46.12], [-1.26, 7.01, 46.12], [-4.84, 6.9, 44.07], [-2.45, 7.76, 44.0], [-4.85, 4.37, 44.0], [-0.02, 3.5, 43.93], [-6.07, 7.78, 41.88], [-1.25, 4.37, 41.88], [-1.34, 6.9, 41.88], [-3.67, 3.61, 41.88], [-0.03, 3.5, 39.83], [-4.86, 4.36, 39.76], [-2.45, 7.77, 39.76], [-4.83, 6.9, 39.7], [-1.26, 4.38, 37.64], [-6.06, 7.77, 37.65], [-3.74, 3.5, 37.65], [-1.26, 7.01, 37.64], [-4.78, 6.88, 35.6], [-2.36, 7.74, 35.46], [-4.75, 4.29, 35.4], [0.0, 3.48, 35.59], [2.08, 7.81, 32.48], [-1.31, 4.39, 33.62], [-1.36, 6.88, 33.24], [-3.66, 3.61, 33.16], [0.1, 3.29, 31.84], [-0.58, 0.81, 31.23]], "relaxed_positions_A": [[-7.22, 5.44, 7.16], [-4.81, 10.11, 8.47], [-4.81, 6.73, 8.57], [-2.41, 10.4, 8.52], [-2.41, 8.42, 10.0], [-2.41, 11.82, 10.35], [-4.81, 6.83, 11.91], [-4.81, 10.16, 11.93], [-2.41, 6.8, 11.94], [-2.4, 11.9, 13.6], [-2.4, 8.5, 13.6], [-4.81, 10.2, 15.3], [-4.81, 6.8, 15.3], [-2.4, 10.2, 15.3], [-2.4, 8.5, 17.0], [-2.4, 11.9, 17.0], [-4.81, 6.8, 18.7], [-4.81, 10.2, 18.7], [-2.4, 6.8, 18.7], [-7.21, 5.1, 20.4], [-2.4, 8.5, 20.4], [-4.81, 10.2, 22.1], [-4.81, 6.8, 22.1], [-2.4, 10.2, 22.1], [-2.4, 8.5, 23.8], [-2.4, 11.9, 23.8], [-4.83, 6.82, 25.47], [-4.81, 10.2, 25.44], [-2.41, 6.78, 25.42], [-2.39, 11.86, 27.18], [-2.4, 8.43, 27.22], [-4.54, 10.08, 29.19], [-4.76, 6.72, 28.79], [-2.36, 10.16, 28.53], [-7.18, 6.38, 30.72], [2.4, 5.44, 7.16], [-0.0, 3.31, 8.47], [-4.81, 13.53, 8.57], [2.4, 3.6, 8.52], [-7.21, 8.42, 10.0], [2.4, 5.02, 10.35], [-0.0, 0.03, 11.91], [-0.0, 3.36, 11.93], [-7.22, 6.8, 11.94], [2.4, 5.1, 13.6], [-7.21, 8.5, 13.6], [0.0, 3.4, 15.3], [0.0, 0.0, 15.3], [2.4, 3.4, 15.3], [-7.21, 8.5, 17.0], [2.4, 5.1, 17.0], [0.0, 0.0, 18.7], [0.0, 3.4, 18.7], [-7.21, 6.8, 18.7], [2.4, 5.1, 20.4], [-7.21, 8.5, 20.4], [0.0, 3.4, 22.1], [0.0, 0.0, 22.1], [2.4, 3.4, 22.1], [-7.21, 8.5, 23.8], [2.4, 5.1, 23.8], [0.0, 0.07, 25.54], [-0.0, 3.4, 25.47], [-7.21, 6.82, 25.46], [2.48, 5.05, 27.15], [-7.1, 8.53, 27.41], [-0.03, 3.3, 28.83], [4.76, 6.75, 28.82], [2.41, 3.56, 28.83], [2.35, 5.19, 30.51], [-2.41, 5.44, 7.16], [-0.0, 10.11, 8.47], [-0.0, 6.73, 8.57], [-2.41, 3.6, 8.52], [2.4, 8.42, 10.0], [-2.41, 5.02, 10.35], [-0.0, 6.83, 11.91], [-0.0, 10.16, 11.93], [2.4, 6.8, 11.94], [-2.4, 5.1, 13.6], [-2.4, 1.7, 13.6], [0.0, 10.2, 15.3], [0.0, 6.8, 15.3], [-2.4, 3.4, 15.3], [-2.4, 1.7, 17.0], [-2.4, 5.1, 17.0], [0.0, 6.8, 18.7], [-4.81, 3.4, 18.7], [2.4, 6.8, 18.7], [-2.4, 5.1, 20.4], [-2.4, 1.7, 20.4], [-4.81, 3.4, 22.1], [0.0, 6.8, 22.1], [-2.4, 3.4, 22.1], [-2.4, 1.7, 23.8], [-2.4, 5.1, 23.8], [0.01, 6.79, 25.5], [-0.0, 10.17, 25.42], [2.4, 6.8, 25.46], [-2.51, 5.03, 27.15], [2.3, 8.51, 27.43], [-0.2, 10.11, 29.22], [-0.02, 6.71, 28.73], [-2.46, 3.56, 28.82], [-2.39, 5.21, 30.51], [2.61, 5.09, 56.07], [2.32, 7.35, 56.84], [-3.9, 11.56, 54.0], [1.17, 7.7, 54.7], [-6.12, 10.28, 54.5], [-8.53, 7.15, 54.91], [2.37, 6.96, 52.55], [0.05, 0.81, 52.62], [2.35, 4.44, 52.44], [-2.39, 10.24, 52.36], [1.15, 7.76, 50.36], [-3.65, 11.16, 50.36], [-8.55, 6.89, 50.36], [-6.07, 10.4, 50.36], [-2.43, 10.29, 48.31], [2.36, 4.35, 48.24], [-0.04, 0.95, 48.24], [2.38, 6.89, 48.18], [-3.66, 11.16, 46.12], [1.15, 7.76, 46.13], [-6.15, 10.29, 46.12], [-8.48, 7.0, 46.12], [2.38, 6.89, 44.07], [-0.05, 0.95, 44.01], [2.36, 4.35, 44.01], [-2.43, 10.29, 43.94], [1.15, 7.76, 41.88], [-3.65, 11.16, 41.89], [-8.55, 6.89, 41.89], [-6.07, 10.4, 41.89], [-2.43, 10.29, 39.84], [2.36, 4.35, 39.77], [-0.04, 0.95, 39.77], [2.38, 6.89, 39.7], [-3.66, 11.16, 37.65], [1.15, 7.76, 37.65], [-6.15, 10.29, 37.65], [-8.48, 7.0, 37.65], [2.26, 6.95, 35.5], [-0.16, 0.96, 35.61], [2.39, 4.4, 35.51], [-2.34, 10.25, 35.61], [-6.43, 8.07, 34.07], [-3.6, 11.1, 33.61], [-8.69, 6.87, 33.43], [-6.08, 10.51, 33.29], [-2.51, 10.18, 31.61], [0.09, 7.17, 31.19], [-4.61, 5.09, 56.07], [-4.89, 7.35, 56.84], [-1.5, 4.76, 54.0], [-6.05, 7.7, 54.7], [-3.71, 3.48, 54.5], [-1.31, 7.15, 54.91], [-4.84, 6.96, 52.55], [-2.36, 7.61, 52.62], [-4.87, 4.44, 52.44], [0.01, 3.44, 52.36], [-6.06, 7.76, 50.36], [-1.25, 4.36, 50.36], [-1.34, 6.89, 50.36], [-3.67, 3.6, 50.36], [-0.03, 3.49, 48.31], [-4.86, 4.35, 48.24], [-2.45, 7.75, 48.24], [-4.83, 6.89, 48.18], [-1.26, 4.36, 46.12], [-6.06, 7.76, 46.13], [-3.74, 3.49, 46.12], [-1.26, 7.0, 46.12], [-4.84, 6.89, 44.07], [-2.45, 7.75, 44.01], [-4.85, 4.35, 44.01], [-0.02, 3.49, 43.94], [-6.06, 7.76, 41.88], [-1.25, 4.36, 41.89], [-1.34, 6.89, 41.89], [-3.67, 3.6, 41.89], [-0.03, 3.49, 39.84], [-4.86, 4.35, 39.77], [-2.45, 7.75, 39.77], [-4.83, 6.89, 39.7], [-1.26, 4.36, 37.65], [-6.06, 7.76, 37.65], [-3.74, 3.49, 37.65], [-1.26, 7.0, 37.65], [-4.77, 6.85, 35.61], [-2.36, 7.73, 35.46], [-4.75, 4.28, 35.41], [0.01, 3.48, 35.6], [2.11, 7.76, 32.52], [-1.31, 4.38, 33.62], [-1.37, 6.87, 33.24], [-3.66, 3.57, 33.18], [0.1, 3.28, 31.83], [-0.58, 0.82, 31.23]], "largest_force_eV_per_A": 0.044}, "notes_on_the_results": {"warnings": ["The slab of Ca₃SnO carries a field, by which its levels are put 0.13 eV higher at the interface than in its middle. The values are less sure for that.", "Ca₃SnO's bare levels, and so the dipole, are those of its partly filled plane, and may be far from a real surface's. So may the line-up, where the crystals hardly bond.", "r²SCAN all but closes Ca₃SnO's gap, so its edges are less sure.", "Cu₂ZnSiTe₄'s bare levels, and so the dipole, are those of its partly filled plane, and may be far from a real surface's. So may the line-up, where the crystals hardly bond.", "In r²SCAN's narrower gaps the two crystals' bands overlap, so charge that passes between them may make the offsets too small.", "The joined cell has rearranged, moving an atom of Ca in Ca₃SnO by 1.3 Å and an atom of Cu in Cu₂ZnSiTe₄ by 2.6 Å, and another search could end elsewhere.", "The crystals have begun to react or mix, and the values include that. These atoms have lost at least half of their shortest bonds to their own crystal, and are bonded to the other: 1 Ca of Ca₃SnO (from O to Te) and 1 Cu of Cu₂ZnSiTe₄ (from Te to Sn).", "Alone, the slab of Cu₂ZnSiTe₄ has rearranged, moving an atom of Cu by 5.4 Å. Its bare levels are that slab's, and the work is measured against it."]}, "run_times": ["structure search with the learned potential PET-MAD and D3 (201 atoms): 475 s on 16 vCPUs (AMD EPYC).", "r²SCAN+rVV10 potentials and edges of a bulk crystal in our DFT code, 2 runs (5 to 8 atoms): 4 to 8 s each on 16 vCPUs (AMD EPYC).", "HSE06 band edges of a bulk crystal in our DFT code, 2 runs (5 to 8 atoms): 8 to 17 s each on 16 vCPUs (AMD EPYC).", "r²SCAN+rVV10 relaxation of a slab in our DFT code, 3 runs (96 to 201 atoms): 189 to 1,227 s each on 16 vCPUs (AMD EPYC, Intel Xeon).", "r²SCAN+rVV10 single point of a slab in our DFT code (201 atoms): 387 s on 60 vCPUs (Intel Xeon).", "r²SCAN+rVV10 single point of a slab in our DFT code, 2 runs (96 to 105 atoms): 121 to 181 s each on 16 vCPUs (AMD EPYC)."]}